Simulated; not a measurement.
{"reaction": "RhF6 + GeH2 → Rh(GeH2F)F5", "what": "Insertion in the gas: GeH2 inserts into the Rh–F bond.", "about": "One reaction of two uncharged molecules in the gas. The first is a precursor for atomic layer or chemical vapour deposition, a fragment of one or the product of its earlier exchanges, and the other a co-reactant, etchant, by-product or radical that it may meet. Such reactions run where doses overlap, and are only analogues of those on a surface. The reaction was listed by rule, so the same pair may react faster in another way, and its molecules may never have been made. Each is taken as a monomer, though some, such as BH3 and many of Al's, dimerise. Formulas show which atoms are joined, and no multiple bonds.", "method": {"program": "PySCF 2.15.1, in Gaussian basis sets with density fitting. Elements beyond Kr have scalar-relativistic core potentials, and lighter ones no relativity.", "search": "The learned potential OrbMol-v2 searched each molecule's shapes, conformers and spins. It sought the path from random guesses with the bonds half made, and by drawing the free molecules together, and followed each saddle down on both sides. Isomers of one complex are taken to interconvert freely.", "structures": "The lowest few forms of each molecule and the lowest path's saddles were relaxed in ωB97X-D3(BJ), in def2-TZVP with def2-SVP on C and H. So were that path's intermediates, and the reactants' complex and the deepest one where the potential binds them by over 34 kJ/mol, in one whole spin. That functional also gave the harmonic vibrations (by finite differences), the dipoles, the Mayer bond orders and the Hirshfeld charges, whose free atoms are spherical, spin-restricted Hartree–Fock ones."}, "no_result": "No minimum was found in which Rh(GeH2F)F5 stays as it's written. In ωB97X-D3(BJ) the lowest of its 6 starts relaxed to a form in which a new F–Ge bond has formed. So no path was sought.", "run_times": ["search over shapes, conformers and spins, with the learned potential OrbMol-v2, 3 runs (3 to 10 atoms): 9 to 49 s each on 4 vCPUs (Intel Xeon).", "ωB97X-D3(BJ) relaxations and vibrations, and single points in four functionals, in PySCF (7 atoms): 8,030 s on 16 vCPUs (AMD EPYC).", "ωB97X-D3(BJ) relaxations and vibrations, and single points in four functionals, in PySCF (3 atoms): 19 s on 4 vCPUs (AMD EPYC).", "ωB97X-D3(BJ) relaxations and vibrations, and single points in four functionals, in PySCF (10 atoms): 13,172 s on 8 vCPUs (AMD EPYC)."]}